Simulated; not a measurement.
{"material": "Cc Cu₂GeS₃(010) on C2/m As₂Te₃(001)", "family": "junctions of semiconductors and insulators", "design": {"substrate": "As2Te3", "film": "Cu2GeS3", "fit": 1}, "method": "One abrupt interface between two stoichiometric slabs in vacuum, at 0 K, with the film strained to the substrate. Indices are on the axes of each space group's standard setting. Each crystal was relaxed beforehand in r²SCAN+rVV10 in VASP. The learned potential PET-MAD ranked its faces and endings, and with D3 chose the arrangement, and but for magnetic metals and some other magnets set the film's thinning and inner displacements and each slab's far face, which DFT holds as they are. r²SCAN+rVV10 in our DFT code (PAW, 480 eV, dipole correction) relaxed up to 6 Å on each side of the interface, and the same atoms of each slab alone, for up to three pairs of endings. The values are those of the pair with the highest work of separation less the cost of its two cuts, which is the potential's less what the bare slabs gain in DFT. Band edges are those of the unstrained bulk crystals in HSE06, plus any spin–orbit shift from r²SCAN in VASP, lined up by the atoms' potentials in each slab's middle, and followed to the interface along any field there.", "check_against_measurements": {"summary": "The valence offsets were compared with published measurements on 103 pairs, whatever face was measured, and the conduction offsets on 40, many of them derived from measured gaps. They were 0.91 and 0.93 eV off (root mean square). Half of the valence offsets were within 0.38 eV, but 19 missed by over 1 eV, and the worst by 3.9 eV. Sorted afterwards, those with a face that is said to be made neutral by a partly filled plane, or with a warning of a field, did no better than predicting no change, and those with a gap of over 6 eV were about 1.2 eV off. The work and the dipole are unchecked. About a fifth of the library was added after this comparison: most of its magnets, ordered alloys and semimetals, every crystal of over 24 atoms, and those with Pr, Nd or a noble gas.", "properties": {"valence offset": {"bar": "missed, with a mean error in a change of 0.92 eV, against a bar of 0.35 and 1.76 for predicting no change", "least_change_taken_as_resolved": "0.95 eV"}, "conduction offset": {"bar": "missed, with a mean error in a change of 0.70 eV, against a bar of 0.35 and 1.42 for predicting no change", "least_change_taken_as_resolved": "0.95 eV"}}}, "known_limit": "Our DFT code often warns that a k-mesh, which is shifted off Γ, lacks the crystal's symmetry. For 107 bulk crystals with that warning, the HSE06 gaps were within 0.1 eV of VASP's. Its effect on the slabs is untested.", "warnings": ["Spin–orbit coupling may close or invert As₂Te₃'s gap, which these edges don't allow for, so they may be out by a few tenths of an eV.", "Nothing tests how far the two crystals would react in time, or whether this interface could be grown. Other faces, endings or oxygen contents can give very different values."], "caution": "Some of these results are doubtful; see the notes after them.", "substrate": {"formula": "As2Te3", "space_group": "C2/m", "lattice_lengths_A": [14.653, 4.022, 10.022], "face": "(001)", "cells_in_the_ending": 1, "outer_planes_before_relaxing": "As, Te at 1.0 Å, Te at 1.5 Å, As at 3.0 Å", "on_the_relaxed_bare_face": "each element's outermost atom lies at a depth of 0.0 Å for As and 0.8 Å for Te", "hse06_gap_eV": 0.67, "r2scan_rvv10_gap_without_spin_orbit_coupling_eV": 0.57, "spin_orbit_coupling_included": true, "bare_ionisation_energy_eV": 4.89, "bare_electron_affinity_eV": 4.23}, "film": {"formula": "Cu2GeS3", "space_group": "Cc", "lattice_lengths_A": [6.401, 11.17, 6.419], "face": "(010)", "cells_in_the_ending": 1, "outer_planes_before_relaxing": "CuGeS₂, Cu₂S₂ at 1.9 Å", "on_the_relaxed_bare_face": "each element's outermost atom lies at a depth of 0.0 Å for S, 0.7 Å for Ge and 0.7 Å for Cu", "note": "The lattice lengths are the unstrained crystal's, and the bare levels the strained film's.", "hse06_gap_eV": 1.23, "r2scan_rvv10_gap_without_spin_orbit_coupling_eV": 0.46, "spin_orbit_coupling_included": true, "bare_ionisation_energy_eV": 5.75, "bare_electron_affinity_eV": 4.52}, "fit": "3 cells of Cu₂GeS₃(010) on 4 of As₂Te₃(001), with [101] along [1-10], in 117.9 Å² and 264 atoms; the film is strained by +2.6% and −1.4% in the plane and −0.1% along its normal", "values": {"valence_offset_eV": -0.41, "conduction_offset_eV": 0.16, "work_of_separation_J_per_m2": 0.33, "shortest_distance_across_A": 2.46, "interface_dipole_eV": 0.45, "alignment": "straddling (type I), with the lower conduction edge in As₂Te₃ and the higher valence edge in As₂Te₃"}, "standard_errors": {}, "definitions": {"valence_offset_eV": "The film's valence edge less the substrate's.", "conduction_offset_eV": "The film's conduction edge less the substrate's.", "work_of_separation_J_per_m2": "The energy to part the interface into two relaxed slabs, with the film still strained.", "shortest_distance_across_A": "The shortest distance between an atom of the substrate and one of the film.", "interface_dipole_eV": "How far joining raises the film's levels against the substrate's, from where a common vacuum level puts them."}, "search": ["the learned potential PET-MAD, with D3's dispersion, relaxed 32 placings, and has a work of separation of 0.40 J/m² for this one", "As₂Te₃ ends, before relaxing and in one cell of its face, in As, Te at 1.0 Å, Te at 1.5 Å, As at 3.0 Å", "Cu₂GeS₃ ends, before relaxing and in one cell of its face, in CuGeS₂, Cu₂S₂ at 1.9 Å"], "other_endings": [], "bonding": "shortest distance across 2.46 Å (Cu–As, the film's atom first); contacts within 1.17 times their covalent radii and 0.7 Å of both atoms' shortest: Cu–As 1.7 per nm² at 2.46–2.70 Å, Ge–As 0.8 per nm² at 2.59 Å, Ge–Te 0.8 per nm² at 2.68 Å", "structure": {"cell_A": [[2.011, 7.327, 0.0], [-14.076, 7.327, 0.0], [0.0, 0.0, 64.8]], "symbols": "As Te Te As Te Te As Te Te As As Te Te As Te Te As Te Te As As Te Te As Te Te As Te Te As As Te Te As Te Te As Te Te As As Te Te As Te Te As Te Te As As Te Te As Te Te As Te Te As As Te Te As Te Te As Te Te As As Te Te As Te Te As Te Te As As Te Te As Te Te As Te Te As As Te Te As Te Te As Te Te As As Te Te As Te Te As Te Te As As Te Te As Te Te As Te Te As S S Cu Ge S Cu Cu S Ge Cu S S S S Cu Ge S Cu Cu S Ge Cu S S S S Cu Ge S Cu Cu S Ge Cu S S S S Cu Ge S Cu Cu S Ge Cu S S S S Cu Ge S Cu Cu S Ge Cu S S S S Cu Ge S Cu Cu S Ge Cu S S S S Cu Ge S Cu Cu S Ge Cu S S S S Cu Ge S Cu Cu S Ge Cu S S S S Cu Ge S Cu Cu S Ge Cu S S S S Cu Ge S Cu Cu S Ge Cu S S S S Cu Ge S Cu Cu S Ge Cu S S S S Cu Ge S Cu Cu S Ge Cu S S", "substrate_atoms": 120, "positions_from_the_learned_potential_A": [[-10.04, 6.98, 6.74], [-10.05, 9.43, 7.59], [-10.04, 13.23, 8.18], [-8.05, 8.63, 9.55], [-8.04, 11.13, 10.65], [-10.06, 7.62, 11.31], [-10.05, 10.15, 12.4], [-10.05, 12.77, 13.86], [-8.04, 9.25, 14.33], [-8.04, 11.68, 15.36], [-10.05, 7.87, 16.61], [-10.05, 10.3, 17.64], [-12.06, 6.78, 18.11], [-8.04, 9.4, 19.57], [-8.04, 11.93, 20.66], [-10.05, 8.43, 21.31], [-10.05, 10.96, 22.39], [-10.05, 13.58, 23.85], [-8.04, 10.06, 24.32], [-8.04, 12.49, 25.35], [-10.05, 8.68, 26.6], [-10.05, 11.11, 27.63], [-8.04, 7.59, 28.1], [-8.04, 10.21, 29.56], [-9.91, 5.43, 30.63], [-10.04, 9.2, 31.23], [-10.12, 11.77, 32.41], [-12.19, 7.04, 33.67], [-8.21, 10.99, 34.34], [-10.16, 6.15, 35.35], [-6.02, 6.98, 6.74], [-6.03, 9.43, 7.59], [-8.03, 5.91, 8.18], [-4.03, 8.63, 9.55], [-6.03, 3.81, 10.65], [-6.03, 7.62, 11.31], [-6.03, 10.15, 12.4], [-8.04, 5.44, 13.86], [-4.02, 9.25, 14.33], [-6.03, 4.35, 15.36], [-6.03, 7.87, 16.61], [-6.03, 10.3, 17.64], [-8.04, 6.78, 18.11], [-4.02, 9.4, 19.57], [-6.03, 4.61, 20.66], [-6.03, 8.43, 21.31], [-6.03, 10.96, 22.39], [-8.04, 6.25, 23.85], [-4.02, 10.06, 24.32], [-6.03, 5.16, 25.35], [-6.03, 8.68, 26.6], [-6.03, 11.11, 27.63], [-4.02, 7.59, 28.1], [-4.02, 10.21, 29.56], [-6.02, 5.4, 30.72], [-6.03, 9.24, 31.36], [-8.17, 4.47, 32.46], [-8.14, 7.18, 33.89], [-6.21, 3.73, 35.17], [-6.08, 6.38, 35.48], [-12.05, 14.3, 6.74], [0.0, 2.1, 7.59], [0.01, 5.91, 8.18], [-12.07, 8.63, 9.55], [-12.06, 11.13, 10.65], [-0.0, 0.3, 11.31], [-0.0, 2.82, 12.4], [-0.0, 5.44, 13.86], [-12.06, 9.25, 14.33], [-12.06, 11.68, 15.36], [-0.0, 0.54, 16.61], [-0.0, 2.98, 17.64], [0.0, 6.78, 18.11], [-12.06, 9.4, 19.57], [-12.06, 11.93, 20.66], [-0.0, 1.1, 21.31], [-0.0, 3.63, 22.39], [-0.0, 6.25, 23.85], [-12.06, 10.06, 24.32], [-12.06, 12.49, 25.35], [-0.0, 1.35, 26.6], [-0.0, 3.79, 27.63], [-12.06, 7.59, 28.1], [-12.06, 10.21, 29.56], [-12.11, 12.75, 30.52], [-0.02, 1.89, 31.23], [0.13, 4.37, 32.45], [0.13, 7.15, 33.7], [-11.99, 10.78, 34.12], [-11.94, 13.35, 35.4], [-2.0, 6.98, 6.74], [-4.02, 2.1, 7.59], [-4.01, 5.91, 8.18], [-2.01, 1.3, 9.55], [-2.01, 3.81, 10.65], [-2.01, 7.62, 11.31], [-4.02, 2.82, 12.4], [-4.02, 5.44, 13.86], [-2.01, 1.92, 14.33], [-2.01, 4.35, 15.36], [-2.01, 7.87, 16.61], [-4.02, 2.98, 17.64], [-4.02, 6.78, 18.11], [-2.01, 2.07, 19.57], [-2.01, 4.61, 20.66], [-2.01, 8.43, 21.31], [-4.02, 3.63, 22.39], [-4.02, 6.25, 23.85], [-2.01, 2.73, 24.32], [-2.01, 5.16, 25.35], [-2.01, 8.68, 26.6], [-4.02, 3.79, 27.63], [0.0, 7.59, 28.1], [-2.01, 2.88, 29.56], [-2.13, 5.4, 30.71], [-2.02, 9.21, 31.3], [-3.97, 4.44, 32.36], [-4.05, 7.18, 33.88], [-1.83, 3.48, 34.4], [-1.82, 5.99, 35.01], [-0.37, 6.03, 58.06], [-1.44, 2.28, 57.99], [-0.06, 3.94, 57.31], [1.02, 7.57, 57.41], [-13.41, 7.17, 56.03], [-1.57, 6.18, 56.09], [-10.65, 12.32, 56.01], [-2.34, 8.36, 55.95], [0.46, 3.9, 54.16], [1.38, 7.39, 54.14], [-0.39, 5.94, 54.13], [-1.3, 2.3, 54.12], [-2.3, 8.4, 52.27], [-13.45, 7.17, 52.25], [-1.62, 6.18, 52.23], [-10.61, 12.45, 52.22], [-1.34, 2.27, 50.43], [0.37, 3.77, 50.43], [1.38, 7.43, 50.37], [-0.34, 5.94, 50.37], [-1.56, 6.35, 48.58], [-10.67, 12.28, 48.56], [-2.4, 8.39, 48.55], [-13.35, 7.17, 48.53], [-0.29, 5.95, 46.69], [-1.39, 2.28, 46.67], [0.39, 3.74, 46.66], [1.46, 7.57, 46.64], [-13.41, 7.16, 44.85], [-1.64, 6.21, 44.85], [-10.68, 12.32, 44.79], [-2.35, 8.38, 44.79], [0.45, 3.9, 43.0], [1.39, 7.4, 42.98], [-0.39, 5.95, 42.97], [-1.29, 2.29, 42.95], [-2.27, 8.39, 41.13], [-13.46, 7.17, 41.08], [-1.55, 6.17, 41.01], [-10.61, 12.45, 41.05], [-1.33, 2.29, 39.25], [0.41, 3.79, 39.22], [1.4, 7.43, 39.14], [-0.34, 5.96, 39.1], [-1.89, 6.35, 37.53], [-11.01, 12.5, 37.69], [-2.49, 8.47, 37.32], [-13.27, 7.39, 37.37], [-6.4, 3.59, 58.06], [-5.46, 7.16, 57.99], [-4.08, 8.82, 57.31], [-5.01, 5.12, 57.41], [-3.36, 4.73, 56.03], [-5.59, 11.07, 56.09], [-2.61, 2.56, 56.01], [-8.37, 5.92, 55.95], [-3.56, 8.78, 54.16], [-4.65, 4.95, 54.14], [-6.43, 3.5, 54.13], [-5.32, 7.18, 54.12], [-8.33, 5.95, 52.27], [-3.4, 4.73, 52.25], [-5.64, 11.07, 52.23], [-2.56, 2.68, 52.22], [-5.37, 7.16, 50.43], [-3.65, 8.65, 50.43], [-4.65, 4.99, 50.37], [-6.37, 3.49, 50.37], [-5.58, 11.23, 48.58], [-2.63, 2.51, 48.56], [-8.43, 5.95, 48.55], [-3.3, 4.73, 48.53], [-6.32, 3.51, 46.69], [-5.41, 7.17, 46.67], [-3.63, 8.62, 46.66], [-4.57, 5.12, 46.64], [-3.35, 4.71, 44.85], [-5.66, 11.09, 44.85], [-2.64, 2.55, 44.79], [-8.38, 5.94, 44.79], [-3.57, 8.79, 43.0], [-4.64, 4.96, 42.98], [-6.42, 3.5, 42.97], [-5.31, 7.17, 42.95], [-8.32, 5.95, 41.14], [-3.36, 4.73, 41.13], [-5.66, 11.06, 41.09], [-2.55, 2.68, 41.05], [-5.34, 7.13, 39.33], [-3.62, 8.65, 39.29], [-4.72, 4.93, 39.33], [-6.41, 3.46, 39.25], [-5.66, 11.0, 37.42], [-3.03, 2.75, 37.85], [-8.47, 5.79, 37.5], [-3.56, 4.87, 37.39], [-10.42, 8.47, 58.06], [-9.48, 12.05, 57.99], [-10.11, 6.38, 57.31], [-9.04, 10.01, 57.41], [-7.38, 9.62, 56.03], [-11.63, 8.62, 56.09], [-6.63, 7.44, 56.01], [-12.4, 10.81, 55.95], [-9.59, 6.34, 54.16], [-8.68, 9.83, 54.14], [-10.45, 8.38, 54.13], [-9.34, 12.07, 54.12], [-12.35, 10.84, 52.27], [-7.42, 9.61, 52.25], [-11.68, 8.62, 52.23], [-6.58, 7.57, 52.22], [-9.39, 12.04, 50.43], [-9.68, 6.21, 50.43], [-8.67, 9.87, 50.37], [-10.39, 8.38, 50.37], [-11.61, 8.79, 48.58], [-6.65, 7.4, 48.56], [-12.45, 10.83, 48.55], [-7.32, 9.62, 48.53], [-10.34, 8.4, 46.69], [-9.43, 12.05, 46.67], [-9.67, 6.18, 46.66], [-8.59, 10.01, 46.64], [-7.38, 9.6, 44.85], [-11.69, 8.65, 44.85], [-6.66, 7.43, 44.79], [-12.4, 10.82, 44.79], [-9.6, 6.35, 43.0], [-8.66, 9.84, 42.98], [-10.44, 8.39, 42.97], [-9.33, 12.06, 42.95], [-12.36, 10.84, 41.11], [-7.42, 9.62, 41.11], [-11.68, 8.62, 41.06], [-6.6, 7.58, 41.07], [-9.39, 12.01, 39.27], [-9.74, 6.25, 39.32], [-8.61, 9.82, 39.17], [-10.38, 8.41, 39.24], [-11.29, 8.74, 37.15], [-6.84, 7.37, 37.63], [-12.39, 10.77, 37.42], [-7.35, 9.55, 37.3]], "relaxed_positions_A": [[-10.04, 6.98, 6.74], [-10.05, 9.43, 7.59], [-10.04, 13.23, 8.18], [-8.05, 8.63, 9.55], [-8.04, 11.13, 10.65], [-10.06, 7.62, 11.31], [-10.05, 10.15, 12.4], [-10.05, 12.77, 13.86], [-8.04, 9.25, 14.33], [-8.04, 11.68, 15.36], [-10.05, 7.87, 16.61], [-10.05, 10.3, 17.64], [-12.06, 6.78, 18.11], [-8.04, 9.4, 19.57], [-8.04, 11.93, 20.66], [-10.05, 8.43, 21.31], [-10.05, 10.96, 22.39], [-10.05, 13.58, 23.85], [-8.04, 10.06, 24.32], [-8.04, 12.49, 25.35], [-10.05, 8.68, 26.6], [-10.05, 11.11, 27.63], [-8.04, 7.59, 28.1], [-8.04, 10.21, 29.56], [-9.94, 5.42, 30.68], [-10.04, 9.2, 31.25], [-10.09, 11.73, 32.43], [-12.21, 7.05, 33.66], [-8.17, 10.99, 34.36], [-10.16, 6.19, 35.32], [-6.02, 6.98, 6.74], [-6.03, 9.43, 7.59], [-8.03, 5.91, 8.18], [-4.03, 8.63, 9.55], [-6.03, 3.81, 10.65], [-6.03, 7.62, 11.31], [-6.03, 10.15, 12.4], [-8.04, 5.44, 13.86], [-4.02, 9.25, 14.33], [-6.03, 4.35, 15.36], [-6.03, 7.87, 16.61], [-6.03, 10.3, 17.64], [-8.04, 6.78, 18.11], [-4.02, 9.4, 19.57], [-6.03, 4.61, 20.66], [-6.03, 8.43, 21.31], [-6.03, 10.96, 22.39], [-8.04, 6.25, 23.85], [-4.02, 10.06, 24.32], [-6.03, 5.16, 25.35], [-6.03, 8.68, 26.6], [-6.03, 11.11, 27.63], [-4.02, 7.59, 28.1], [-4.02, 10.21, 29.56], [-6.01, 5.39, 30.73], [-6.04, 9.25, 31.34], [-8.17, 4.44, 32.47], [-8.13, 7.2, 33.86], [-6.2, 3.73, 35.18], [-6.07, 6.37, 35.47], [-12.05, 14.3, 6.74], [0.0, 2.1, 7.59], [0.01, 5.91, 8.18], [-12.07, 8.63, 9.55], [-12.06, 11.13, 10.65], [-0.0, 0.3, 11.31], [0.0, 2.82, 12.4], [0.0, 5.44, 13.86], [-12.06, 9.25, 14.33], [-12.06, 11.68, 15.36], [0.0, 0.54, 16.61], [0.0, 2.98, 17.64], [0.0, 6.78, 18.11], [-12.06, 9.4, 19.57], [-12.06, 11.93, 20.66], [0.0, 1.1, 21.31], [0.0, 3.63, 22.39], [0.0, 6.25, 23.85], [-12.06, 10.06, 24.32], [-12.06, 12.49, 25.35], [0.0, 1.35, 26.6], [0.0, 3.79, 27.63], [-12.06, 7.59, 28.1], [-12.06, 10.21, 29.56], [-12.08, 12.74, 30.57], [-0.0, 1.88, 31.24], [0.11, 4.33, 32.41], [0.06, 7.14, 33.61], [-12.0, 10.79, 34.15], [-12.02, 13.3, 35.29], [-2.0, 6.98, 6.74], [-4.02, 2.1, 7.59], [-4.01, 5.91, 8.18], [-2.01, 1.3, 9.55], [-2.01, 3.81, 10.65], [-2.01, 7.62, 11.31], [-4.02, 2.82, 12.4], [-4.02, 5.44, 13.86], [-2.01, 1.92, 14.33], [-2.01, 4.35, 15.36], [-2.01, 7.87, 16.61], [-4.02, 2.98, 17.64], [-4.02, 6.78, 18.11], [-2.01, 2.07, 19.57], [-2.01, 4.61, 20.66], [-2.01, 8.43, 21.31], [-4.02, 3.63, 22.39], [-4.02, 6.25, 23.85], [-2.01, 2.73, 24.32], [-2.01, 5.16, 25.35], [-2.01, 8.68, 26.6], [-4.02, 3.79, 27.63], [0.0, 7.59, 28.1], [-2.01, 2.88, 29.56], [-2.1, 5.4, 30.68], [-2.02, 9.21, 31.28], [-3.95, 4.42, 32.33], [-4.03, 7.13, 33.83], [-1.84, 3.44, 34.37], [-1.82, 5.97, 35.0], [-0.34, 6.03, 58.08], [-1.41, 2.28, 58.01], [-0.03, 3.94, 57.32], [1.05, 7.57, 57.43], [-13.39, 7.17, 56.05], [-1.54, 6.18, 56.11], [-10.62, 12.32, 56.03], [-2.31, 8.36, 55.97], [0.49, 3.9, 54.18], [1.41, 7.39, 54.16], [-0.37, 5.94, 54.15], [-1.27, 2.3, 54.14], [-2.27, 8.4, 52.29], [-13.42, 7.17, 52.27], [-1.59, 6.18, 52.25], [-10.58, 12.45, 52.24], [-1.32, 2.27, 50.45], [0.4, 3.77, 50.45], [1.41, 7.43, 50.39], [-0.31, 5.93, 50.39], [-1.53, 6.35, 48.6], [-10.64, 12.28, 48.58], [-2.37, 8.39, 48.57], [-13.33, 7.17, 48.55], [-0.26, 5.95, 46.71], [-1.36, 2.28, 46.69], [0.42, 3.74, 46.67], [1.49, 7.57, 46.66], [-13.38, 7.16, 44.87], [-1.61, 6.21, 44.87], [-10.66, 12.31, 44.81], [-2.32, 8.38, 44.81], [0.48, 3.9, 43.02], [1.42, 7.4, 43.0], [-0.36, 5.95, 42.99], [-1.26, 2.29, 42.97], [-2.26, 8.38, 41.13], [-13.45, 7.16, 41.09], [-1.55, 6.16, 41.04], [-10.59, 12.44, 41.06], [-1.32, 2.28, 39.25], [0.39, 3.8, 39.23], [1.42, 7.44, 39.16], [-0.33, 5.97, 39.11], [-1.92, 6.35, 37.56], [-11.02, 12.56, 37.68], [-2.5, 8.48, 37.33], [-13.25, 7.44, 37.4], [-6.37, 3.59, 58.08], [-5.43, 7.16, 58.01], [-4.05, 8.82, 57.32], [-4.99, 5.12, 57.43], [-3.33, 4.73, 56.05], [-5.56, 11.07, 56.11], [-2.58, 2.55, 56.03], [-8.35, 5.92, 55.97], [-3.53, 8.78, 54.18], [-4.63, 4.95, 54.16], [-6.4, 3.49, 54.15], [-5.29, 7.18, 54.14], [-8.3, 5.95, 52.29], [-3.37, 4.73, 52.27], [-5.62, 11.07, 52.25], [-2.53, 2.68, 52.24], [-5.34, 7.16, 50.45], [-3.62, 8.65, 50.45], [-4.62, 4.99, 50.39], [-6.34, 3.49, 50.39], [-5.55, 11.23, 48.6], [-2.6, 2.51, 48.58], [-8.4, 5.95, 48.57], [-3.27, 4.73, 48.55], [-6.29, 3.51, 46.71], [-5.38, 7.17, 46.69], [-3.6, 8.62, 46.67], [-4.54, 5.12, 46.66], [-3.33, 4.71, 44.87], [-5.63, 11.09, 44.87], [-2.61, 2.55, 44.81], [-8.35, 5.93, 44.81], [-3.54, 8.79, 43.02], [-4.61, 4.95, 43.0], [-6.39, 3.5, 42.99], [-5.28, 7.17, 42.97], [-8.31, 5.95, 41.15], [-3.34, 4.73, 41.14], [-5.65, 11.07, 41.13], [-2.53, 2.68, 41.07], [-5.33, 7.12, 39.34], [-3.63, 8.65, 39.29], [-4.7, 4.92, 39.34], [-6.4, 3.46, 39.29], [-5.63, 11.02, 37.45], [-3.03, 2.73, 37.86], [-8.44, 5.8, 37.52], [-3.56, 4.85, 37.4], [-10.4, 8.47, 58.08], [-9.45, 12.05, 58.01], [-10.08, 6.38, 57.32], [-9.01, 10.01, 57.43], [-7.35, 9.62, 56.05], [-11.6, 8.62, 56.11], [-6.6, 7.44, 56.03], [-12.37, 10.81, 55.97], [-9.57, 6.34, 54.18], [-8.65, 9.83, 54.16], [-10.42, 8.38, 54.15], [-9.31, 12.07, 54.14], [-12.32, 10.84, 52.29], [-7.39, 9.61, 52.27], [-11.65, 8.62, 52.25], [-6.56, 7.57, 52.24], [-9.36, 12.04, 50.45], [-9.65, 6.21, 50.45], [-8.65, 9.87, 50.39], [-10.36, 8.38, 50.39], [-11.58, 8.79, 48.6], [-6.62, 7.4, 48.58], [-12.42, 10.83, 48.57], [-7.29, 9.62, 48.55], [-10.31, 8.4, 46.71], [-9.4, 12.05, 46.69], [-9.64, 6.18, 46.67], [-8.57, 10.01, 46.66], [-7.35, 9.6, 44.87], [-11.66, 8.65, 44.87], [-6.63, 7.43, 44.81], [-12.37, 10.82, 44.81], [-9.57, 6.35, 43.02], [-8.63, 9.84, 43.0], [-10.41, 8.39, 42.99], [-9.3, 12.06, 42.97], [-12.35, 10.83, 41.11], [-7.41, 9.64, 41.13], [-11.68, 8.61, 41.09], [-6.58, 7.59, 41.09], [-9.36, 12.03, 39.26], [-9.73, 6.26, 39.33], [-8.59, 9.85, 39.19], [-10.34, 8.42, 39.29], [-11.29, 8.73, 37.21], [-6.8, 7.37, 37.6], [-12.36, 10.8, 37.46], [-7.31, 9.55, 37.34]], "largest_force_eV_per_A": 0.063}, "notes_on_the_results": {"warnings": ["The joined cell has next to no gap in r²SCAN, so the offsets depend on how the states there are filled.", "The crystals have begun to react or mix, and the values include that. These atoms have lost at least half of their shortest bonds to their own crystal, and are bonded to the other: 1 Te of As₂Te₃ (from As to Ge)."]}, "run_times": ["structure search with the learned potential PET-MAD and D3 (264 atoms): 584 s on 16 vCPUs (AMD EPYC).", "r²SCAN+rVV10 potentials and edges of a bulk crystal in our DFT code, 2 runs (10 to 12 atoms): 6 to 20 s each on 16 vCPUs (AMD EPYC).", "HSE06 band edges of a bulk crystal in our DFT code, 2 runs (10 to 12 atoms): 19 to 51 s each on 16 vCPUs (AMD EPYC).", "r²SCAN+rVV10 relaxation of a slab in our DFT code, 3 runs (120 to 264 atoms): 198 to 1,885 s each on 16 vCPUs (AMD EPYC, Intel Xeon).", "r²SCAN+rVV10 single point of a slab in our DFT code (264 atoms): 380 s on 60 vCPUs (Intel Xeon).", "r²SCAN+rVV10 single point of a slab in our DFT code, 2 runs (120 to 144 atoms): 180 to 471 s each on 16 vCPUs (Intel Xeon)."]}